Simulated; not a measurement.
{"material": "amorphous La₅₃Si₂₈Al₁₉ oxide", "family": "silicate, aluminate and oxynitride glasses", "design": {"Al": 19, "Mg": 0, "Sr": 0, "La": 53, "Y": 0, "Sc": 0, "Ta": 0, "Ti": 0, "nitrogen": 0}, "nominal_atomic_percent": {"La": 20.08, "Si": 10.61, "Al": 7.2, "O": 62.12}, "method": "One small cell of this glass, which a learned potential quenched from the melt. r²SCAN in the DFT code relaxed the atoms without spin, in a cell whose volume the potential had set, and HSE06 was run on the result. A gap lies between a cell's highest filled and lowest empty levels at Γ, so tail and defect states count. The formation energy is from the elements' crystals and O₂ and N₂ molecules, with no correction. The quench is many orders of magnitude faster than any real melt's, and the glass has no hydrogen or pores, so a deposited film may be denser or lighter. This composition may crystallise or unmix when it is really melted.", "check_against_measurements": "None of these values has been checked against measurements.", "atoms_in_the_cell": {"Al": 6, "La": 16, "O": 49, "Si": 8}, "shows_crystalline_order": false, "formation_energy_ev_per_atom": -3.435, "r2scan_gap_ev": 4.663, "hse06_gap_ev": 5.726, "relaxation": {"converged": true, "steps": 6, "energy_change_ev": -0.086, "largest_force_left_ev_per_angstrom": 0.027}, "structure_from_the_learned_potential": {"cubic_cell_side_angstrom": 10.545, "positions_angstrom": {"Al": [[8.142, 1.249, 3.113], [10.441, 3.082, 3.401], [5.546, 1.373, 4.714], [5.197, 3.206, 6.962], [3.067, 7.236, 2.64], [1.894, 0.32, 8.312]], "La": [[7.688, 8.192, 0.119], [9.962, 10.48, 6.009], [5.07, 4.8, 3.519], [10.178, 2.278, 10.418], [6.95, 0.895, 8.47], [7.079, 8.402, 4.082], [3.631, 5.944, 7.227], [8.278, 3.536, 6.038], [1.747, 2.935, 6.193], [3.177, 9.503, 5.129], [4.73, 10.221, 1.4], [0.664, 5.908, 0.597], [0.507, 9.328, 2.592], [3.218, 3.044, 10.084], [7.206, 4.845, 9.759], [0.34, 6.452, 4.943]], "O": [[8.357, 8.636, 6.443], [0.925, 8.736, 4.896], [8.731, 1.453, 7.23], [5.302, 10.252, 4.215], [0.465, 0.118, 0.52], [6.551, 8.87, 1.947], [5.319, 4.492, 5.776], [4.139, 8.425, 7.243], [10.111, 6.87, 7.544], [7.125, 2.111, 4.323], [3.294, 1.709, 1.649], [1.209, 3.738, 0.591], [5.439, 1.525, 6.462], [7.125, 5.772, 3.352], [9.162, 7.356, 3.231], [8.293, 6.039, 5.964], [3.004, 8.956, 2.346], [10.137, 2.378, 4.987], [3.513, 6.124, 1.297], [5.927, 3.733, 1.29], [6.817, 1.165, 1.899], [9.473, 2.123, 2.302], [3.791, 7.708, 9.742], [1.68, 3.142, 3.422], [8.759, 10.196, 9.752], [1.931, 0.459, 6.557], [3.607, 3.42, 7.627], [9.696, 4.747, 3.397], [5.779, 9.38, 9.344], [9.658, 4.799, 9.314], [3.332, 10.23, 9.086], [1.338, 6.892, 2.721], [0.528, 9.767, 8.534], [4.073, 2.272, 4.101], [1.995, 0.562, 3.691], [7.762, 2.52, 10.349], [1.498, 1.937, 8.855], [10.475, 4.353, 6.864], [7.63, 6.919, 8.486], [6.651, 3.415, 7.938], [5.976, 6.622, 0.348], [2.199, 5.288, 5.683], [8.792, 10.282, 3.78], [10.249, 8.238, 0.189], [8.722, 5.824, 1.128], [1.561, 5.618, 8.706], [5.358, 1.591, 10.34], [4.191, 6.98, 3.961], [4.414, 5.162, 9.486]], "Si": [[4.307, 8.964, 8.775], [4.44, 6.405, 10.52], [10.309, 9.682, 9.961], [6.46, 2.3, 0.787], [0.065, 5.375, 8.12], [8.619, 5.869, 2.75], [2.733, 1.901, 3.146], [8.494, 7.152, 7.129]]}}, "structure_relaxed_by_dft": {"cubic_cell_side_angstrom": 10.545, "positions_angstrom": {"Al": [[8.126, 1.252, 3.102], [10.433, 3.071, 3.414], [5.538, 1.383, 4.693], [5.214, 3.191, 6.94], [3.067, 7.23, 2.646], [1.877, 0.324, 8.335]], "La": [[7.658, 8.192, 0.091], [9.981, 10.488, 6.024], [5.097, 4.791, 3.491], [10.174, 2.328, 10.42], [6.946, 0.913, 8.473], [7.105, 8.393, 4.066], [3.681, 5.923, 7.233], [8.293, 3.534, 6.028], [1.771, 2.95, 6.197], [3.174, 9.531, 5.144], [4.738, 10.228, 1.437], [0.683, 5.94, 0.555], [0.522, 9.322, 2.579], [3.231, 3.051, 10.093], [7.204, 4.842, 9.776], [0.338, 6.454, 4.956]], "O": [[8.402, 8.623, 6.435], [0.936, 8.731, 4.901], [8.732, 1.466, 7.238], [5.275, 10.276, 4.156], [0.426, 0.139, 0.51], [6.544, 8.873, 1.952], [5.358, 4.472, 5.752], [4.143, 8.464, 7.241], [10.118, 6.851, 7.558], [7.107, 2.136, 4.294], [3.285, 1.745, 1.672], [1.208, 3.758, 0.613], [5.456, 1.508, 6.448], [7.138, 5.796, 3.316], [9.18, 7.351, 3.207], [8.301, 6.035, 5.955], [3.0, 8.952, 2.357], [10.144, 2.342, 4.992], [3.493, 6.124, 1.282], [5.916, 3.717, 1.307], [6.809, 1.151, 1.881], [9.464, 2.133, 2.305], [3.792, 7.667, 9.715], [1.67, 3.161, 3.444], [8.718, 10.18, 9.741], [1.921, 0.478, 6.581], [3.627, 3.422, 7.612], [9.677, 4.735, 3.452], [5.755, 9.371, 9.375], [9.67, 4.765, 9.285], [3.302, 10.212, 9.117], [1.338, 6.884, 2.704], [0.478, 9.806, 8.528], [4.048, 2.299, 4.134], [1.988, 0.584, 3.713], [7.752, 2.526, 10.358], [1.512, 1.955, 8.878], [10.489, 4.358, 6.83], [7.625, 6.907, 8.469], [6.646, 3.409, 7.946], [5.97, 6.605, 0.382], [2.224, 5.324, 5.713], [8.769, 10.282, 3.775], [10.231, 8.247, 0.176], [8.771, 5.76, 1.127], [1.571, 5.571, 8.695], [5.339, 1.601, 10.339], [4.184, 6.949, 3.96], [4.448, 5.133, 9.509]], "Si": [[4.291, 8.962, 8.787], [4.444, 6.391, 10.528], [10.273, 9.698, 9.962], [6.447, 2.293, 0.785], [0.077, 5.355, 8.104], [8.642, 5.859, 2.741], [2.723, 1.924, 3.167], [8.504, 7.139, 7.123]]}}, "run_times": ["a learned potential's quench at 7 K/ps in LAMMPS, 4 melts to a run, 4 runs (399 to 401 atoms): 2,780 to 2,839 s each on 4 vCPUs (AMD EPYC).", "a learned potential's quench of 6 small cells in LAMMPS (79 atoms): 216 s on 4 vCPUs (AMD EPYC).", "r²SCAN relaxation, 6 runs (79 to 82 atoms): 27 to 76 s each on 16 vCPUs (AMD EPYC).", "r²SCAN single point, 6 runs (79 to 82 atoms): 9 to 14 s each on 16 vCPUs (AMD EPYC, Intel Xeon).", "HSE06 single point, 6 runs (79 to 82 atoms): 19 to 27 s each on 16 vCPUs (AMD EPYC, Intel Xeon)."]}